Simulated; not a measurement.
{"material": "P-62m CaP(10-10) on P6₃/mmc MoS₂(0001)", "family": "junctions of semiconductors and insulators", "design": {"substrate": "MoS2", "film": "CaP", "fit": 1}, "method": "One abrupt interface between two stoichiometric slabs in vacuum, at 0 K, with the film strained to the substrate. Indices are on the axes of each space group's standard setting. Each crystal was relaxed beforehand in r²SCAN+rVV10 in VASP. The learned potential PET-MAD ranked its faces and endings, and with D3 chose the arrangement, and but for magnetic metals and some other magnets set the film's thinning and inner displacements and each slab's far face, which DFT holds as they are. r²SCAN+rVV10 in our DFT code (PAW, 480 eV, dipole correction) relaxed up to 6 Å on each side of the interface, and the same atoms of each slab alone, for up to three pairs of endings. The values are those of the pair with the highest work of separation less the cost of its two cuts, which is the potential's less what the bare slabs gain in DFT. Band edges are those of the unstrained bulk crystals in HSE06, plus any spin–orbit shift from r²SCAN in VASP, lined up by the atoms' potentials in each slab's middle, and followed to the interface along any field there.", "check_against_measurements": {"summary": "The valence offsets were compared with published measurements on 103 pairs, whatever face was measured, and the conduction offsets on 40, many of them derived from measured gaps. They were 0.91 and 0.93 eV off (root mean square). Half of the valence offsets were within 0.38 eV, but 19 missed by over 1 eV, and the worst by 3.9 eV. Sorted afterwards, those with a face that is said to be made neutral by a partly filled plane, or with a warning of a field, did no better than predicting no change, and those with a gap of over 6 eV were about 1.2 eV off. The work and the dipole are unchecked. About a fifth of the library was added after this comparison: most of its magnets, ordered alloys and semimetals, every crystal of over 24 atoms, and those with Pr, Nd or a noble gas.", "properties": {"valence offset": {"bar": "missed, with a mean error in a change of 0.92 eV, against a bar of 0.35 and 1.76 for predicting no change", "least_change_taken_as_resolved": "0.95 eV"}, "conduction offset": {"bar": "missed, with a mean error in a change of 0.70 eV, against a bar of 0.35 and 1.42 for predicting no change", "least_change_taken_as_resolved": "0.95 eV"}}}, "warnings": ["Nothing tests how far the two crystals would react in time, or whether this interface could be grown. Other faces, endings or oxygen contents can give very different values."], "caution": "Some of these results are doubtful; see the notes after them.", "substrate": {"formula": "MoS2", "space_group": "P6_3/mmc", "lattice_lengths_A": [3.175, 3.175, 12.402], "face": "(0001)", "cells_in_the_ending": 1, "outer_planes_before_relaxing": "S, Mo at 1.6 Å", "on_the_relaxed_bare_face": "each element's outermost atom lies at a depth of 0.0 Å for S and 1.6 Å for Mo", "hse06_gap_eV": 1.45, "r2scan_rvv10_gap_without_spin_orbit_coupling_eV": 1.01, "spin_orbit_coupling_included": true, "bare_ionisation_energy_eV": 5.73, "bare_electron_affinity_eV": 4.29}, "film": {"formula": "CaP", "space_group": "P-62m", "lattice_lengths_A": [7.626, 7.626, 5.704], "face": "(10-10)", "cells_in_the_ending": 1, "outer_planes_before_relaxing": "CaP₂, Ca at 0.3 Å, Ca₂P₂ at 2.4 Å", "on_the_relaxed_bare_face": "each element's outermost atom lies at a depth of 0.0 Å for Ca and 0.1 Å for P", "note": "The lattice lengths are the unstrained crystal's, and the bare levels the strained film's.", "hse06_gap_eV": 1.03, "r2scan_rvv10_gap_without_spin_orbit_coupling_eV": 0.59, "spin_orbit_coupling_included": false, "bare_ionisation_energy_eV": 3.25, "bare_electron_affinity_eV": 2.22}, "fit": "2 cells of CaP(10-10) on 10 of MoS₂(0001), with [0001] along [1-100], in 87.3 Å² and 216 atoms; the film is strained by +4.1% and −3.6% in the plane and −0.3% along its normal", "values": {"valence_offset_eV": 0.68, "conduction_offset_eV": 0.26, "work_of_separation_J_per_m2": 0.74, "shortest_distance_across_A": 2.85, "interface_dipole_eV": -1.8, "alignment": "staggered (type II), with the lower conduction edge in MoS₂ and the higher valence edge in CaP"}, "standard_errors": {}, "definitions": {"valence_offset_eV": "The film's valence edge less the substrate's.", "conduction_offset_eV": "The film's conduction edge less the substrate's.", "work_of_separation_J_per_m2": "The energy to part the interface into two relaxed slabs, with the film still strained.", "shortest_distance_across_A": "The shortest distance between an atom of the substrate and one of the film.", "interface_dipole_eV": "How far joining raises the film's levels against the substrate's, from where a common vacuum level puts them."}, "search": ["the learned potential PET-MAD, with D3's dispersion, relaxed 32 placings, and has a work of separation of 1.02 J/m² for this one", "MoS₂ ends, before relaxing and in one cell of its face, in S, Mo at 1.6 Å", "CaP ends, before relaxing and in one cell of its face, in CaP₂, Ca at 0.3 Å, Ca₂P₂ at 2.4 Å"], "other_endings": [], "bonding": "shortest distance across 2.85 Å (Ca–S, the film's atom first); contacts within 1.17 times their covalent radii and 0.7 Å of both atoms' shortest: Ca–S 10.3 per nm² at 2.85–3.25 Å", "structure": {"cell_A": [[0.0, 5.499, 0.0], [-15.874, 0.0, 0.0], [0.0, 0.0, 61.44]], "symbols": "S Mo S S Mo S S Mo S S Mo S S Mo S S Mo S S Mo S S Mo S S Mo S S Mo S S Mo S S Mo S S Mo S S Mo S S Mo S S Mo S S Mo S S Mo S S Mo S S Mo S S Mo S S Mo S S Mo S S Mo S S Mo S S Mo S S Mo S S Mo S S Mo S S Mo S S Mo S S Mo S S Mo S S Mo S S Mo S S Mo S S Mo S S Mo S S Mo S S Mo S Ca P P Ca Ca Ca P P Ca P P Ca Ca P P Ca Ca Ca P P Ca P P Ca Ca P P Ca Ca Ca P P Ca P P Ca Ca P P Ca Ca Ca P P Ca P P Ca Ca P P Ca Ca Ca P P Ca P P Ca Ca P P Ca Ca Ca P P Ca P P Ca Ca P P Ca Ca Ca P P Ca P P Ca Ca P P Ca Ca Ca P P Ca P P Ca", "substrate_atoms": 120, "positions_from_the_learned_potential_A": [[-11.11, 0.92, 6.62], [-12.7, 1.83, 8.17], [-11.11, 0.92, 9.73], [-12.7, 1.83, 12.78], [-11.11, 0.92, 14.33], [-12.7, 1.83, 15.89], [-11.11, 0.92, 18.98], [-12.7, 1.83, 20.54], [-11.11, 0.92, 22.09], [-12.7, 1.82, 25.1], [-11.11, 0.9, 26.67], [-12.71, 1.8, 28.2], [-12.7, 3.67, 6.62], [-14.29, 4.58, 8.17], [-12.7, 3.67, 9.73], [-14.29, 4.58, 12.78], [-12.7, 3.67, 14.33], [-14.29, 4.58, 15.89], [-12.7, 3.67, 18.98], [-14.29, 4.58, 20.54], [-12.7, 3.67, 22.09], [-14.27, 4.57, 25.1], [-12.7, 3.64, 26.68], [-14.3, 4.55, 28.21], [-7.94, 0.92, 6.62], [-9.53, 1.83, 8.17], [-7.94, 0.92, 9.73], [-9.52, 1.83, 12.78], [-7.94, 0.92, 14.33], [-9.52, 1.83, 15.89], [-7.94, 0.92, 18.98], [-9.52, 1.83, 20.54], [-7.94, 0.92, 22.09], [-9.54, 1.83, 25.1], [-7.95, 0.91, 26.65], [-9.52, 1.81, 28.24], [-9.53, 3.67, 6.62], [-11.11, 4.58, 8.17], [-9.53, 3.67, 9.73], [-11.11, 4.58, 12.78], [-9.52, 3.67, 14.33], [-11.11, 4.58, 15.89], [-9.52, 3.67, 18.98], [-11.11, 4.58, 20.54], [-9.52, 3.67, 22.09], [-11.11, 4.57, 25.11], [-9.51, 3.66, 26.66], [-11.1, 4.57, 28.2], [-4.76, 0.92, 6.62], [-6.35, 1.83, 8.17], [-4.76, 0.92, 9.73], [-6.35, 1.83, 12.78], [-4.76, 0.92, 14.33], [-6.35, 1.83, 15.89], [-4.76, 0.92, 18.98], [-6.35, 1.83, 20.54], [-4.76, 0.92, 22.09], [-6.37, 1.84, 25.07], [-4.75, 0.92, 26.6], [-6.33, 1.85, 28.16], [-6.35, 3.67, 6.62], [-7.94, 4.58, 8.17], [-6.35, 3.67, 9.73], [-7.94, 4.58, 12.78], [-6.35, 3.67, 14.33], [-7.94, 4.58, 15.89], [-6.35, 3.67, 18.98], [-7.94, 4.58, 20.54], [-6.35, 3.67, 22.09], [-7.95, 4.59, 25.08], [-6.36, 3.69, 26.63], [-7.91, 4.59, 28.25], [-1.59, 0.92, 6.62], [-3.18, 1.83, 8.17], [-1.59, 0.92, 9.73], [-3.17, 1.83, 12.78], [-1.59, 0.92, 14.33], [-3.17, 1.83, 15.89], [-1.59, 0.92, 18.98], [-3.17, 1.83, 20.54], [-1.59, 0.92, 22.09], [-3.16, 1.84, 25.04], [-1.58, 0.93, 26.62], [-3.16, 1.84, 28.16], [-3.18, 3.67, 6.62], [-4.76, 4.58, 8.17], [-3.18, 3.67, 9.73], [-4.76, 4.58, 12.78], [-3.17, 3.67, 14.33], [-4.76, 4.58, 15.89], [-3.17, 3.67, 18.98], [-4.76, 4.58, 20.54], [-3.17, 3.67, 22.09], [-4.78, 4.59, 25.04], [-3.18, 3.67, 26.61], [-4.76, 4.6, 28.14], [-14.29, 0.92, 6.62], [-0.0, 1.83, 8.17], [-14.29, 0.92, 9.73], [-0.0, 1.83, 12.78], [-14.29, 0.92, 14.33], [-0.0, 1.83, 15.89], [-14.29, 0.92, 18.98], [-0.0, 1.83, 20.54], [-14.29, 0.92, 22.09], [-15.86, 1.84, 25.07], [-14.3, 0.91, 26.65], [-0.03, 1.85, 28.23], [-0.0, 3.67, 6.62], [-1.59, 4.58, 8.17], [-0.0, 3.67, 9.73], [-1.59, 4.58, 12.78], [-0.0, 3.67, 14.33], [-1.59, 4.58, 15.89], [-0.0, 3.67, 18.98], [-1.59, 4.58, 20.54], [-0.0, 3.67, 22.09], [-1.57, 4.59, 25.06], [-0.0, 3.66, 26.64], [-1.6, 4.61, 28.17], [-10.61, 0.67, 54.82], [-8.41, 4.52, 54.75], [-8.41, 2.32, 54.76], [-13.82, 3.41, 54.63], [-9.91, 3.41, 52.59], [-15.17, 0.66, 52.65], [-12.37, 5.03, 52.75], [-12.37, 1.79, 52.75], [-13.63, 3.41, 50.6], [-0.43, 4.55, 50.47], [-0.45, 2.27, 50.47], [-10.95, 0.66, 50.34], [-14.92, 0.66, 48.4], [-12.34, 4.55, 48.27], [-12.36, 2.27, 48.27], [-9.65, 3.41, 48.14], [-13.85, 3.43, 46.08], [-11.17, 0.67, 46.08], [-8.41, 5.04, 46.08], [-8.36, 1.79, 46.08], [-9.65, 3.41, 44.02], [-12.34, 4.55, 43.89], [-12.36, 2.27, 43.89], [-14.92, 0.66, 43.76], [-10.95, 0.66, 41.82], [-8.37, 4.55, 41.69], [-8.39, 2.27, 41.69], [-13.62, 3.41, 41.56], [-9.88, 3.43, 39.5], [-15.14, 0.67, 39.5], [-12.38, 5.04, 39.5], [-12.33, 1.79, 39.5], [-13.62, 3.41, 37.44], [-0.43, 4.55, 37.3], [-0.45, 2.27, 37.31], [-10.95, 0.66, 37.18], [-14.93, 0.66, 35.22], [-12.33, 4.56, 35.17], [-12.34, 2.28, 35.17], [-9.65, 3.42, 34.96], [-13.97, 3.43, 33.12], [-11.07, 0.71, 33.05], [-0.44, 5.01, 32.8], [-0.42, 1.76, 32.82], [-9.71, 3.52, 30.64], [-12.31, 4.56, 31.18], [-12.26, 2.45, 31.13], [-14.54, 0.71, 30.59], [-2.67, 0.67, 54.82], [-0.47, 4.52, 54.75], [-0.47, 2.32, 54.76], [-5.88, 3.41, 54.63], [-1.97, 3.41, 52.59], [-7.23, 0.66, 52.65], [-4.43, 5.03, 52.75], [-4.44, 1.79, 52.75], [-5.69, 3.41, 50.6], [-8.37, 4.55, 50.47], [-8.39, 2.27, 50.47], [-3.01, 0.66, 50.34], [-6.98, 0.66, 48.4], [-4.4, 4.55, 48.27], [-4.42, 2.27, 48.27], [-1.71, 3.41, 48.14], [-5.91, 3.43, 46.08], [-3.23, 0.67, 46.08], [-0.47, 5.04, 46.08], [-0.43, 1.79, 46.08], [-1.71, 3.41, 44.02], [-4.4, 4.55, 43.89], [-4.42, 2.27, 43.89], [-6.98, 0.66, 43.76], [-3.01, 0.66, 41.82], [-0.43, 4.55, 41.69], [-0.45, 2.27, 41.69], [-5.68, 3.41, 41.56], [-1.95, 3.43, 39.5], [-7.2, 0.67, 39.5], [-4.44, 5.04, 39.5], [-4.39, 1.79, 39.5], [-5.68, 3.41, 37.44], [-8.37, 4.55, 37.3], [-8.39, 2.27, 37.31], [-3.01, 0.66, 37.18], [-6.99, 0.66, 35.23], [-4.39, 4.54, 35.17], [-4.39, 2.26, 35.18], [-1.7, 3.4, 34.95], [-6.05, 3.4, 33.15], [-3.13, 0.63, 33.06], [-8.39, 5.05, 32.84], [-8.4, 1.81, 32.81], [-1.79, 3.29, 30.73], [-4.34, 4.41, 31.17], [-4.4, 2.3, 31.18], [-6.66, 0.61, 30.7]], "relaxed_positions_A": [[-11.11, 0.92, 6.62], [-12.7, 1.83, 8.17], [-11.11, 0.92, 9.73], [-12.7, 1.83, 12.78], [-11.11, 0.92, 14.33], [-12.7, 1.83, 15.89], [-11.11, 0.92, 18.98], [-12.7, 1.83, 20.54], [-11.11, 0.92, 22.09], [-12.69, 1.79, 25.14], [-11.12, 0.88, 26.71], [-12.7, 1.78, 28.25], [-12.7, 3.67, 6.62], [-14.29, 4.58, 8.17], [-12.7, 3.67, 9.73], [-14.29, 4.58, 12.78], [-12.7, 3.67, 14.33], [-14.29, 4.58, 15.89], [-12.7, 3.67, 18.98], [-14.29, 4.58, 20.54], [-12.7, 3.67, 22.09], [-14.27, 4.55, 25.13], [-12.7, 3.62, 26.71], [-14.3, 4.53, 28.27], [-7.94, 0.92, 6.62], [-9.53, 1.83, 8.17], [-7.94, 0.92, 9.73], [-9.52, 1.83, 12.78], [-7.94, 0.92, 14.33], [-9.52, 1.83, 15.89], [-7.94, 0.92, 18.98], [-9.52, 1.83, 20.54], [-7.94, 0.92, 22.09], [-9.53, 1.8, 25.15], [-7.94, 0.87, 26.68], [-9.51, 1.79, 28.28], [-9.53, 3.67, 6.62], [-11.11, 4.58, 8.17], [-9.53, 3.67, 9.73], [-11.11, 4.58, 12.78], [-9.52, 3.67, 14.33], [-11.11, 4.58, 15.89], [-9.52, 3.67, 18.98], [-11.11, 4.58, 20.54], [-9.52, 3.67, 22.09], [-11.11, 4.54, 25.15], [-9.5, 3.64, 26.69], [-11.1, 4.54, 28.25], [-4.76, 0.92, 6.62], [-6.35, 1.83, 8.17], [-4.76, 0.92, 9.73], [-6.35, 1.83, 12.78], [-4.76, 0.92, 14.33], [-6.35, 1.83, 15.89], [-4.76, 0.92, 18.98], [-6.35, 1.83, 20.54], [-4.76, 0.92, 22.09], [-6.36, 1.81, 25.11], [-4.75, 0.88, 26.63], [-6.32, 1.82, 28.2], [-6.35, 3.67, 6.62], [-7.94, 4.58, 8.17], [-6.35, 3.67, 9.73], [-7.94, 4.58, 12.78], [-6.35, 3.67, 14.33], [-7.94, 4.58, 15.89], [-6.35, 3.67, 18.98], [-7.94, 4.58, 20.54], [-6.35, 3.67, 22.09], [-7.95, 4.56, 25.11], [-6.35, 3.66, 26.65], [-7.9, 4.56, 28.29], [-1.59, 0.92, 6.62], [-3.18, 1.83, 8.17], [-1.59, 0.92, 9.73], [-3.17, 1.83, 12.78], [-1.59, 0.92, 14.33], [-3.17, 1.83, 15.89], [-1.59, 0.92, 18.98], [-3.17, 1.83, 20.54], [-1.59, 0.92, 22.09], [-3.16, 1.81, 25.08], [-1.59, 0.88, 26.65], [-3.17, 1.81, 28.19], [-3.18, 3.67, 6.62], [-4.76, 4.58, 8.17], [-3.18, 3.67, 9.73], [-4.76, 4.58, 12.78], [-3.17, 3.67, 14.33], [-4.76, 4.58, 15.89], [-3.17, 3.67, 18.98], [-4.76, 4.58, 20.54], [-3.17, 3.67, 22.09], [-4.77, 4.56, 25.07], [-3.18, 3.65, 26.64], [-4.76, 4.57, 28.18], [-14.29, 0.92, 6.62], [-0.0, 1.83, 8.17], [-14.29, 0.92, 9.73], [0.0, 1.83, 12.78], [-14.29, 0.92, 14.33], [0.0, 1.83, 15.89], [-14.29, 0.92, 18.98], [0.0, 1.83, 20.54], [-14.29, 0.92, 22.09], [-15.85, 1.8, 25.13], [-14.28, 0.87, 26.69], [-0.03, 1.81, 28.26], [-0.0, 3.67, 6.62], [-1.59, 4.58, 8.17], [-0.0, 3.67, 9.73], [-1.59, 4.58, 12.78], [0.0, 3.67, 14.33], [-1.59, 4.58, 15.89], [0.0, 3.67, 18.98], [-1.59, 4.58, 20.54], [0.0, 3.67, 22.09], [-1.57, 4.55, 25.1], [0.0, 3.65, 26.67], [-1.6, 4.56, 28.22], [-10.61, 0.71, 54.91], [-8.41, 4.56, 54.84], [-8.41, 2.36, 54.85], [-13.82, 3.45, 54.72], [-9.91, 3.45, 52.68], [-15.17, 0.7, 52.75], [-12.37, 5.07, 52.84], [-12.37, 1.83, 52.84], [-13.63, 3.45, 50.69], [-0.43, 4.6, 50.56], [-0.45, 2.31, 50.56], [-10.95, 0.7, 50.43], [-14.92, 0.7, 48.5], [-12.34, 4.59, 48.37], [-12.36, 2.31, 48.36], [-9.65, 3.45, 48.23], [-13.85, 3.47, 46.17], [-11.17, 0.71, 46.17], [-8.41, 5.08, 46.17], [-8.36, 1.83, 46.17], [-9.65, 3.45, 44.11], [-12.34, 4.6, 43.98], [-12.36, 2.31, 43.98], [-14.92, 0.7, 43.85], [-10.95, 0.7, 41.91], [-8.37, 4.59, 41.78], [-8.39, 2.31, 41.78], [-13.62, 3.45, 41.65], [-9.88, 3.47, 39.59], [-15.14, 0.71, 39.59], [-12.38, 5.08, 39.59], [-12.33, 1.83, 39.59], [-13.62, 3.45, 37.53], [-0.43, 4.6, 37.4], [-0.45, 2.31, 37.4], [-10.95, 0.7, 37.27], [-14.91, 0.7, 35.32], [-12.33, 4.6, 35.26], [-12.34, 2.31, 35.26], [-9.64, 3.46, 35.03], [-13.92, 3.47, 33.17], [-11.1, 0.74, 33.09], [-0.43, 5.07, 32.88], [-0.42, 1.81, 32.91], [-9.74, 3.53, 30.77], [-12.32, 4.63, 31.16], [-12.28, 2.47, 31.15], [-14.56, 0.75, 30.7], [-2.67, 0.71, 54.91], [-0.47, 4.56, 54.84], [-0.47, 2.36, 54.85], [-5.88, 3.45, 54.72], [-1.97, 3.45, 52.68], [-7.23, 0.7, 52.75], [-4.43, 5.07, 52.84], [-4.44, 1.83, 52.84], [-5.69, 3.45, 50.69], [-8.37, 4.6, 50.56], [-8.39, 2.31, 50.56], [-3.01, 0.7, 50.43], [-6.98, 0.7, 48.5], [-4.4, 4.59, 48.37], [-4.42, 2.31, 48.36], [-1.71, 3.45, 48.23], [-5.91, 3.47, 46.17], [-3.23, 0.71, 46.17], [-0.47, 5.08, 46.17], [-0.42, 1.83, 46.17], [-1.71, 3.45, 44.11], [-4.4, 4.6, 43.98], [-4.42, 2.31, 43.98], [-6.98, 0.7, 43.85], [-3.01, 0.7, 41.91], [-0.43, 4.59, 41.78], [-0.45, 2.31, 41.78], [-5.68, 3.45, 41.65], [-1.94, 3.47, 39.59], [-7.2, 0.71, 39.59], [-4.44, 5.08, 39.59], [-4.39, 1.83, 39.59], [-5.68, 3.45, 37.53], [-8.37, 4.6, 37.4], [-8.39, 2.31, 37.4], [-3.01, 0.7, 37.27], [-6.98, 0.7, 35.32], [-4.39, 4.59, 35.26], [-4.4, 2.3, 35.26], [-1.7, 3.45, 35.03], [-5.99, 3.45, 33.18], [-3.16, 0.69, 33.1], [-8.38, 5.09, 32.92], [-8.38, 1.84, 32.89], [-1.82, 3.38, 30.88], [-4.37, 4.52, 31.15], [-4.4, 2.35, 31.16], [-6.67, 0.68, 30.79]], "largest_force_eV_per_A": 0.029}, "notes_on_the_results": {"warnings": ["The slab of CaP carries a field, by which its levels are put 0.19 eV higher at the interface than in its middle. The values are less sure for that.", "Alone, the slab of CaP has states deep in its gap, as a face that isn't fully reconstructed does. Its bare levels, the dipole and the work may therefore be far from a real surface's, and so may the line-up where the crystals hardly bond.", "The joined cell has next to no gap in r²SCAN, so the offsets depend on how the states there are filled."]}, "run_times": ["structure search with the learned potential PET-MAD and D3 (216 atoms): 380 s on 16 vCPUs (AMD EPYC).", "r²SCAN+rVV10 potentials and edges of a bulk crystal in our DFT code, 2 runs (6 to 12 atoms): 5 to 6 s each on 16 vCPUs (AMD EPYC, Intel Xeon).", "HSE06 band edges of a bulk crystal in our DFT code, 2 runs (6 to 12 atoms): 6 to 13 s each on 16 vCPUs (AMD EPYC).", "r²SCAN+rVV10 relaxation of a slab in our DFT code, 3 runs (96 to 216 atoms): 85 to 2,333 s each on 16 vCPUs (AMD EPYC, Intel Xeon).", "r²SCAN+rVV10 single point of a slab in our DFT code, 3 runs (96 to 216 atoms): 59 to 769 s each on 16 vCPUs (AMD EPYC, Intel Xeon)."]}